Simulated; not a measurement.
{"material": "amorphous Si₈₀Sr₂₀ oxide", "family": "silicate, aluminate and oxynitride glasses", "design": {"Al": 0, "Mg": 0, "Sr": 20, "La": 0, "Y": 0, "Sc": 0, "Ta": 0, "Ti": 0, "nitrogen": 0}, "nominal_atomic_percent": {"Si": 28.57, "Sr": 7.14, "O": 64.29}, "method": "One small cell of this glass, which a learned potential quenched from the melt. r²SCAN in the DFT code relaxed the atoms without spin, in a cell whose volume the potential had set, and HSE06 was run on the result. A gap lies between a cell's highest filled and lowest empty levels at Γ, so tail and defect states count. The formation energy is from the elements' crystals and O₂ and N₂ molecules, with no correction. The quench is many orders of magnitude faster than any real melt's, and the glass has no hydrogen or pores, so a deposited film may be denser or lighter. This composition may crystallise or unmix when it is really melted.", "check_against_measurements": "None of these values has been checked against measurements.", "atoms_in_the_cell": {"O": 52, "Si": 23, "Sr": 6}, "shows_crystalline_order": false, "formation_energy_ev_per_atom": -3.013, "r2scan_gap_ev": 4.618, "hse06_gap_ev": 5.653, "relaxation": {"converged": true, "steps": 7, "energy_change_ev": -0.128, "largest_force_left_ev_per_angstrom": 0.041}, "structure_from_the_learned_potential": {"cubic_cell_side_angstrom": 10.701, "positions_angstrom": {"O": [[6.959, 7.066, 5.843], [6.876, 5.942, 2.734], [9.249, 1.853, 9.808], [5.036, 2.843, 9.704], [7.627, 10.652, 10.459], [4.909, 0.807, 4.413], [2.52, 4.019, 1.582], [4.032, 3.048, 3.129], [1.056, 6.07, 0.685], [4.969, 0.418, 0.146], [6.553, 2.807, 3.871], [10.375, 8.686, 6.864], [0.833, 5.746, 7.638], [10.693, 0.192, 4.247], [4.533, 6.886, 10.666], [10.353, 8.16, 1.347], [0.618, 3.822, 3.085], [9.632, 10.065, 8.926], [6.685, 8.963, 7.726], [6.832, 1.293, 1.813], [9.357, 4.285, 8.793], [8.133, 0.723, 4.143], [10.173, 10.672, 0.724], [2.95, 1.193, 9.211], [9.348, 0.477, 6.513], [8.897, 2.729, 2.601], [1.91, 1.66, 3.025], [7.143, 5.056, 9.978], [6.206, 9.379, 1.611], [2.49, 10.483, 4.795], [1.449, 9.864, 2.413], [8.129, 6.545, 8.034], [1.658, 9.18, 10.679], [0.683, 2.526, 8.469], [2.983, 6.81, 8.483], [9.37, 5.651, 1.803], [3.27, 4.528, 7.219], [5.35, 0.597, 8.273], [4.376, 8.918, 8.877], [9.033, 4.815, 4.174], [8.909, 7.344, 3.789], [5.524, 6.636, 8.117], [4.716, 3.102, 5.711], [2.529, 2.035, 6.738], [2.372, 4.599, 9.667], [4.37, 8.982, 3.752], [1.068, 0.055, 7.682], [4.538, 9.728, 6.325], [9.884, 2.555, 5.013], [9.54, 6.595, 10.114], [2.353, 3.81, 4.746], [0.252, 3.606, 0.123]], "Si": [[0.561, 9.5, 1.083], [8.492, 5.578, 9.341], [6.83, 7.358, 7.375], [2.253, 5.354, 8.215], [9.877, 3.509, 3.673], [9.164, 0.288, 10.178], [9.519, 0.974, 4.995], [4.396, 7.296, 9.141], [4.08, 10.136, 4.804], [3.122, 3.372, 6.071], [10.238, 6.626, 0.9], [10.234, 3.079, 9.466], [2.257, 3.279, 3.12], [1.565, 4.532, 0.385], [8.424, 5.975, 3.12], [5.019, 2.414, 4.229], [5.248, 9.766, 7.773], [1.818, 1.438, 8.067], [6.434, 0.041, 0.846], [4.561, 1.337, 9.536], [7.611, 1.865, 3.081], [1.476, 0.248, 3.632], [10.248, 10.172, 7.4]], "Sr": [[5.878, 4.088, 7.95], [6.728, 8.374, 3.764], [0.783, 7.951, 8.881], [3.82, 8.922, 1.285], [9.718, 6.563, 5.974], [5.434, 4.754, 1.044]]}}, "structure_relaxed_by_dft": {"cubic_cell_side_angstrom": 10.701, "positions_angstrom": {"O": [[6.992, 6.968, 5.847], [6.896, 5.942, 2.737], [9.215, 1.892, 9.851], [5.071, 2.838, 9.621], [7.605, 10.646, 10.442], [4.861, 0.755, 4.423], [2.518, 3.995, 1.596], [3.996, 2.988, 3.143], [1.093, 6.075, 0.744], [4.963, 0.44, 0.121], [6.508, 2.757, 3.891], [10.336, 8.731, 6.863], [0.874, 5.773, 7.659], [10.662, 0.13, 4.31], [4.564, 6.878, 0.001], [10.359, 8.174, 1.347], [0.589, 3.831, 3.066], [9.624, 10.119, 8.926], [6.703, 8.94, 7.643], [6.815, 1.294, 1.795], [9.359, 4.282, 8.779], [8.128, 0.707, 4.119], [10.151, 10.679, 0.73], [2.967, 1.205, 9.153], [9.295, 0.522, 6.527], [8.844, 2.748, 2.604], [1.843, 1.661, 3.107], [7.2, 5.084, 9.979], [6.176, 9.392, 1.616], [2.453, 10.437, 4.823], [1.425, 9.881, 2.423], [8.193, 6.575, 8.039], [1.656, 9.222, 10.683], [0.678, 2.529, 8.511], [3.044, 6.784, 8.51], [9.355, 5.694, 1.781], [3.271, 4.513, 7.237], [5.366, 0.563, 8.243], [4.444, 8.882, 8.896], [9.041, 4.837, 4.164], [8.919, 7.371, 3.797], [5.593, 6.616, 8.159], [4.677, 3.066, 5.715], [2.452, 2.071, 6.692], [2.376, 4.597, 9.698], [4.327, 8.935, 3.758], [1.044, 0.081, 7.656], [4.514, 9.669, 6.324], [9.872, 2.546, 4.975], [9.627, 6.591, 10.093], [2.341, 3.878, 4.733], [0.236, 3.647, 0.133]], "Si": [[0.552, 9.518, 1.081], [8.543, 5.61, 9.341], [6.87, 7.326, 7.362], [2.275, 5.35, 8.242], [9.85, 3.52, 3.651], [9.147, 0.312, 10.192], [9.491, 0.974, 4.992], [4.457, 7.263, 9.174], [4.037, 10.077, 4.808], [3.097, 3.403, 6.058], [10.272, 6.638, 0.898], [10.224, 3.096, 9.489], [2.235, 3.272, 3.129], [1.565, 4.54, 0.411], [8.446, 6.013, 3.115], [4.976, 2.358, 4.243], [5.267, 9.725, 7.752], [1.805, 1.46, 8.046], [6.412, 0.031, 0.838], [4.58, 1.336, 9.487], [7.582, 1.852, 3.076], [1.436, 0.222, 3.674], [10.213, 10.209, 7.401]], "Sr": [[5.971, 4.082, 7.91], [6.696, 8.314, 3.77], [0.885, 8.011, 8.807], [3.796, 8.931, 1.313], [9.744, 6.601, 5.929], [5.559, 4.782, 1.042]]}}, "run_times": ["a learned potential's quench at 7 K/ps in LAMMPS, 4 melts to a run, 4 runs (398 to 400 atoms): 2,931 to 3,392 s each on 4 vCPUs (AMD EPYC, Intel Xeon).", "a learned potential's quench of 6 small cells in LAMMPS (81 atoms): 222 s on 4 vCPUs (AMD EPYC).", "r²SCAN relaxation, 6 runs (79 to 81 atoms): 47 to 83 s each on 16 vCPUs (Intel Xeon).", "r²SCAN single point, 6 runs (79 to 81 atoms): 5 to 17 s each on 16 vCPUs (AMD EPYC, Intel Xeon).", "HSE06 single point, 6 runs (79 to 81 atoms): 14 to 34 s each on 16 vCPUs (Intel Xeon)."]}